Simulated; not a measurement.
{"material": "P-6m2 ZrTe(10-10) on I-4 ZnAl₂Te₄(100)", "family": "metals on semiconductors and insulators", "design": {"substrate": "ZnAl2Te4", "film": "ZrTe", "fit": 1}, "method": "One abrupt interface between two stoichiometric slabs in vacuum, at 0 K, with the film strained to the substrate. Indices are on the axes of each space group's standard setting. Each crystal was relaxed beforehand in r²SCAN+rVV10 in VASP. The learned potential PET-MAD ranked its faces and endings, and with D3 chose the arrangement, and but for magnetic metals and some other magnets set the film's thinning and inner displacements and each slab's far face, which DFT holds as they are. r²SCAN+rVV10 in our DFT code (PAW, 480 eV, dipole correction) relaxed up to 6 Å on each side of the interface, and the same atoms of each slab alone, for up to three pairs of endings. The values are those of the pair with the highest work of separation less the cost of its two cuts, which is the potential's less what the bare slabs gain in DFT. Band edges are those of the unstrained bulk crystals in HSE06, plus any spin–orbit shift from r²SCAN in VASP, lined up by the atoms' potentials in each slab's middle, and followed to the interface along any field there.", "check_against_measurements": {"summary": "The barriers were compared with published measurements on 249 pairs, whatever face was measured and with a pair's two barriers related by its measured gap, and were 0.45 eV off for electrons and 0.53 for holes (root mean square), with the largest misses on wide gaps. Their differences between two substrates under one metal beat predicting none, though for electrons only narrowly without the gaps of over 5 eV, but those between two metals on one substrate didn't: they were 0.44 eV off against 0.38, though 70% of those measured at 0.2 eV or more had the right sign. The works were compared with those of 62 pairs, mostly from liquid drops on ceramics or glass and then raised by 28% (the median by which the solid metals' calculated surface energies exceed their liquids' measured surface tensions), and were 0.76 J/m² too high on average, most of all on nitrides, SiC and diamond, and their differences were worse than predicting none (1.04 against 0.54 J/m²). The dipole is unchecked. Where two metals' barriers were calculated to differ by 0.65 eV or more, the measured difference was typically a third of that, so a ranking of metals is the calculation's, and may not hold in real contacts. The 25 electron barriers that were calculated at 0.6 eV or less, with 1.5 eV or more for holes, were 0.5 eV too low on average. About a fifth of the library was added after this comparison: most of its magnets, ordered alloys and semimetals, every crystal of over 24 atoms, and those with Pr, Nd or a noble gas. Eleven electron barriers with those metals, seven of them Cr's, were then 0.77 eV off, or 0.43 without Cr on BN, which was 2.2 eV too low. Three more were stopped unfinished.", "properties": {"electron barrier": {"bar": "missed, with an error in a change of substrate of 0.63 eV, against a bar of 0.40 and 1.31 for predicting no change", "least_change_taken_as_resolved": "0.65 eV"}, "hole barrier": {"bar": "missed, with an error in a change of substrate of 0.80 eV, against a bar of 0.40 and 1.71 for predicting no change", "least_change_taken_as_resolved": "0.8 eV"}}, "failed": {"a barrier's change between two metals on one substrate": "an error of 0.44 eV, against a bar of 0.40 and 0.38 for predicting no change", "work of separation": "an error in a change of 1.04 J/m², against a bar of 0.45 and 0.54 for predicting no change"}}, "known_limit": "Against measurements of liquid metals on crystals with a gap, this method's works of separation did worse than predicting no change. They are those of ideal, clean faces, and can be many times the measured ones, above all on diamond, SiC and nitrides. Our DFT code often warns that a k-mesh, which is shifted off Γ, lacks the crystal's symmetry. For 107 bulk crystals with that warning, the HSE06 gaps were within 0.1 eV of VASP's. Its effect on the slabs is untested.", "warnings": ["Nothing tests how far the two crystals would react in time, or whether this interface could be grown. Other faces, endings or oxygen contents can give very different values."], "caution": "Some of these results are doubtful; see the notes after them.", "substrate": {"formula": "ZnAl2Te4", "space_group": "I-4", "lattice_lengths_A": [6.006, 6.006, 11.836], "face": "(100)", "cells_in_the_ending": 1, "outer_planes_before_relaxing": "Te₂, ZnAl₂ at 1.6 Å (the cut goes through a plane of Te₄, and leaves it partly filled, with Te₂)", "on_the_relaxed_bare_face": "each element's outermost atom lies at a depth of 0.0 Å for Te, 1.5 Å for Al and 2.0 Å for Zn", "hse06_gap_eV": 2.2, "r2scan_rvv10_gap_without_spin_orbit_coupling_eV": 2.06, "spin_orbit_coupling_included": true, "bare_ionisation_energy_eV": 6.1, "bare_electron_affinity_eV": 3.9}, "film": {"formula": "ZrTe", "space_group": "P-6m2", "lattice_lengths_A": [3.785, 3.785, 3.873], "face": "(10-10)", "cells_in_the_ending": 1, "outer_planes_before_relaxing": "Te, Zr at 1.1 Å", "on_the_relaxed_bare_face": "each element's outermost atom lies at a depth of 0.0 Å for Te and 1.3 Å for Zr", "note": "The lattice lengths are the unstrained crystal's, and the bare levels the strained film's.", "bare_work_function_eV": 4.54}, "fit": "10 cells of ZrTe(10-10) on 2 of ZnAl₂Te₄(100), with [1-211] along [001], in 142.2 Å² and 164 atoms; the film is strained by −0.8% and −2.2% in the plane and +1.7% along its normal", "values": {"electron_barrier_eV": 0.61, "hole_barrier_eV": 1.58, "work_of_separation_J_per_m2": 0.15, "shortest_distance_across_A": 3.78, "interface_dipole_eV": 0.03}, "standard_errors": {}, "definitions": {"electron_barrier_eV": "The substrate's conduction edge less the Fermi level.", "hole_barrier_eV": "The Fermi level less the substrate's valence edge.", "work_of_separation_J_per_m2": "The energy to part the interface into two relaxed slabs, with the film still strained.", "shortest_distance_across_A": "The shortest distance between an atom of the substrate and one of the film.", "interface_dipole_eV": "How far joining raises the film's levels against the substrate's, from where a common vacuum level puts them."}, "search": ["the learned potential PET-MAD, with D3's dispersion, relaxed 32 placings, and has a work of separation of 0.14 J/m² for this one", "ZnAl₂Te₄ ends, before relaxing and in one cell of its face, in Te₂, ZnAl₂ at 1.6 Å (the cut goes through a plane of Te₄, and leaves it partly filled, with Te₂)", "ZrTe ends, before relaxing and in one cell of its face, in Te, Zr at 1.1 Å"], "other_endings": [], "bonding": "shortest distance across 3.78 Å (Te–Te, the film's atom first); contacts within 1.17 times their covalent radii and 0.7 Å of both atoms' shortest: none", "structure": {"cell_A": [[0.0, 11.836, 0.0], [-12.012, 0.0, 0.0], [0.0, 0.0, 46.08]], "symbols": "Te Te Zn Al Al Te Te Te Te Zn Al Al Te Te Te Te Zn Al Al Te Te Te Te Zn Al Al Te Te Te Te Zn Al Al Te Te Te Te Zn Al Al Te Te Te Te Zn Al Al Te Te Te Te Zn Al Al Te Te Te Te Zn Al Al Te Te Te Te Zn Al Al Te Te Te Te Zn Al Al Te Te Te Te Zn Al Al Te Te Zr Te Zr Te Zr Te Zr Te Zr Te Zr Te Zr Te Zr Te Zr Te Zr Te Zr Te Zr Te Zr Te Zr Te Zr Te Zr Te Zr Te Zr Te Zr Te Zr Te Zr Te Zr Te Zr Te Zr Te Zr Te Zr Te Zr Te Zr Te Zr Te Zr Te Zr Te Zr Te Zr Te Zr Te Zr Te Zr Te Zr Te Zr Te Zr Te Zr Te", "substrate_atoms": 84, "positions_from_the_learned_potential_A": [[-1.45, 7.34, 6.54], [-4.56, 10.41, 6.62], [-2.6, 6.43, 8.57], [-3.41, 11.36, 8.64], [-6.04, 8.82, 8.05], [-4.58, 1.6, 9.65], [-1.42, 4.35, 9.68], [-1.49, 10.21, 9.87], [-4.52, 7.56, 9.88], [-6.01, 0.03, 11.29], [-6.0, 5.9, 11.27], [-2.99, 2.97, 11.28], [-1.57, 7.49, 12.69], [-4.42, 10.27, 12.71], [-4.59, 4.35, 12.84], [-1.43, 1.57, 12.86], [-3.0, 5.92, 14.28], [-3.0, 0.0, 14.28], [-6.01, 8.88, 14.28], [-4.57, 1.57, 15.69], [-1.41, 4.35, 15.71], [-1.59, 10.27, 15.84], [-4.44, 7.49, 15.87], [-6.01, 0.0, 17.28], [-6.01, 5.92, 17.28], [-3.0, 2.96, 17.28], [-1.57, 7.49, 18.69], [-4.42, 10.27, 18.71], [-4.59, 4.35, 18.85], [-1.43, 1.57, 18.87], [-3.01, 5.95, 20.26], [-3.0, 11.82, 20.27], [-6.02, 8.9, 20.27], [-4.48, 1.64, 21.65], [-1.52, 4.3, 21.69], [-1.59, 10.26, 21.88], [-4.43, 7.55, 21.91], [-6.38, 0.48, 22.95], [-5.62, 5.47, 22.87], [-3.0, 2.91, 23.49], [-4.44, 4.57, 24.89], [-1.64, 1.37, 25.0], [-7.46, 7.34, 6.54], [-10.57, 10.41, 6.62], [-8.61, 6.43, 8.57], [-9.42, 11.36, 8.64], [-0.04, 8.82, 8.05], [-10.58, 1.6, 9.65], [-7.42, 4.35, 9.68], [-7.5, 10.21, 9.87], [-10.53, 7.56, 9.88], [-0.0, 0.03, 11.29], [-12.01, 5.9, 11.27], [-9.0, 2.97, 11.28], [-7.58, 7.49, 12.69], [-10.42, 10.27, 12.71], [-10.6, 4.35, 12.84], [-7.44, 1.57, 12.86], [-9.01, 5.92, 14.28], [-9.01, 0.0, 14.28], [0.0, 8.88, 14.28], [-10.58, 1.57, 15.69], [-7.42, 4.35, 15.71], [-7.6, 10.27, 15.84], [-10.44, 7.49, 15.87], [0.0, 0.0, 17.28], [0.0, 5.92, 17.28], [-9.01, 2.96, 17.28], [-7.58, 7.49, 18.69], [-10.42, 10.27, 18.71], [-10.6, 4.35, 18.85], [-7.44, 1.57, 18.87], [-9.03, 5.96, 20.26], [-9.01, 11.82, 20.28], [-0.01, 8.88, 20.27], [-10.48, 1.62, 21.71], [-7.54, 4.3, 21.68], [-7.6, 10.26, 21.88], [-10.44, 7.52, 21.93], [-0.41, 0.49, 22.98], [-11.61, 5.43, 22.92], [-8.94, 2.89, 23.5], [-10.45, 4.45, 24.92], [-7.46, 1.47, 24.99], [-10.58, 1.75, 39.54], [-0.97, 0.56, 38.65], [-9.98, 3.51, 36.43], [-0.38, 2.33, 35.28], [-10.58, 1.73, 33.1], [-0.98, 0.55, 31.95], [-9.99, 3.51, 29.76], [-0.37, 2.32, 28.49], [-2.18, 2.93, 39.54], [-4.58, 1.75, 38.65], [-1.58, 4.7, 36.43], [-3.98, 3.51, 35.28], [-2.18, 2.92, 33.1], [-4.58, 1.73, 31.95], [-1.58, 4.68, 29.76], [-3.97, 3.48, 28.49], [-5.78, 4.12, 39.54], [-8.18, 2.93, 38.65], [-5.18, 5.88, 36.43], [-7.58, 4.7, 35.28], [-5.78, 4.1, 33.1], [-8.18, 2.92, 31.95], [-5.18, 5.86, 29.74], [-7.59, 4.67, 28.45], [-11.79, 10.03, 39.54], [-2.18, 8.85, 38.65], [-11.19, 11.8, 36.43], [-1.58, 10.61, 35.28], [-11.79, 10.02, 33.1], [-2.18, 8.84, 31.94], [-11.2, 11.78, 29.75], [-1.58, 10.6, 28.44], [-3.38, 11.22, 39.54], [-5.78, 10.03, 38.65], [-2.78, 1.14, 36.43], [-5.18, 11.8, 35.28], [-3.38, 11.2, 33.1], [-5.78, 10.02, 31.94], [-2.78, 1.12, 29.75], [-5.19, 11.79, 28.45], [-6.98, 0.56, 39.54], [-9.38, 11.22, 38.65], [-6.38, 2.33, 36.43], [-8.79, 1.14, 35.28], [-6.98, 0.55, 33.1], [-9.39, 11.2, 31.95], [-6.39, 2.31, 29.75], [-8.81, 1.13, 28.5], [-9.38, 5.3, 39.54], [-11.78, 4.12, 38.65], [-8.78, 7.06, 36.43], [-11.19, 5.88, 35.28], [-9.38, 5.29, 33.1], [-11.79, 4.1, 31.96], [-8.79, 7.04, 29.74], [-11.2, 5.87, 28.48], [-0.97, 6.48, 39.54], [-3.38, 5.3, 38.65], [-0.38, 8.25, 36.43], [-2.78, 7.06, 35.28], [-0.98, 6.47, 33.1], [-3.38, 5.29, 31.95], [-0.38, 8.24, 29.75], [-2.78, 7.04, 28.45], [-4.58, 7.67, 39.54], [-6.98, 6.48, 38.65], [-3.98, 9.43, 36.43], [-6.38, 8.25, 35.28], [-4.58, 7.65, 33.1], [-6.98, 6.47, 31.94], [-3.98, 9.42, 29.73], [-6.38, 8.23, 28.45], [-8.18, 8.85, 39.54], [-10.58, 7.67, 38.65], [-7.58, 10.61, 36.43], [-9.99, 9.43, 35.28], [-8.18, 8.83, 33.09], [-10.59, 7.65, 31.94], [-7.59, 10.6, 29.74], [-9.99, 9.42, 28.45]], "relaxed_positions_A": [[-1.45, 7.34, 6.54], [-4.56, 10.41, 6.62], [-2.6, 6.43, 8.57], [-3.41, 11.36, 8.64], [-6.04, 8.82, 8.05], [-4.58, 1.6, 9.65], [-1.42, 4.35, 9.68], [-1.49, 10.21, 9.87], [-4.52, 7.56, 9.88], [-6.01, 0.03, 11.29], [-6.0, 5.9, 11.27], [-2.99, 2.97, 11.28], [-1.57, 7.49, 12.69], [-4.42, 10.27, 12.71], [-4.59, 4.35, 12.84], [-1.43, 1.57, 12.86], [-3.0, 5.92, 14.28], [-3.0, 0.0, 14.28], [-6.01, 8.88, 14.28], [-4.57, 1.57, 15.69], [-1.41, 4.35, 15.71], [-1.59, 10.27, 15.84], [-4.44, 7.49, 15.87], [-6.01, 0.0, 17.28], [-6.01, 5.92, 17.28], [-3.0, 2.96, 17.28], [-1.57, 7.49, 18.69], [-4.42, 10.27, 18.71], [-4.59, 4.35, 18.85], [-1.43, 1.57, 18.87], [-3.0, 5.96, 20.27], [-3.0, 11.82, 20.29], [-6.02, 8.89, 20.28], [-4.48, 1.66, 21.64], [-1.53, 4.3, 21.72], [-1.58, 10.26, 21.89], [-4.44, 7.54, 21.91], [-6.36, 0.5, 22.96], [-5.62, 5.45, 22.89], [-3.0, 2.9, 23.51], [-4.46, 4.55, 24.91], [-1.66, 1.35, 25.0], [-7.46, 7.34, 6.54], [-10.57, 10.41, 6.62], [-8.61, 6.43, 8.57], [-9.42, 11.36, 8.64], [-0.04, 8.82, 8.05], [-10.58, 1.6, 9.65], [-7.42, 4.35, 9.68], [-7.5, 10.21, 9.87], [-10.53, 7.56, 9.88], [-0.0, 0.03, 11.29], [-12.01, 5.9, 11.27], [-9.0, 2.97, 11.28], [-7.58, 7.49, 12.69], [-10.42, 10.27, 12.71], [-10.6, 4.35, 12.84], [-7.44, 1.57, 12.86], [-9.01, 5.92, 14.28], [-9.01, 0.0, 14.28], [0.0, 8.88, 14.28], [-10.58, 1.57, 15.69], [-7.42, 4.35, 15.71], [-7.6, 10.27, 15.84], [-10.44, 7.49, 15.87], [0.0, 0.0, 17.28], [0.0, 5.92, 17.28], [-9.01, 2.96, 17.28], [-7.58, 7.49, 18.69], [-10.42, 10.27, 18.71], [-10.6, 4.35, 18.85], [-7.44, 1.57, 18.87], [-9.02, 5.96, 20.27], [-9.02, 11.82, 20.29], [-0.01, 8.88, 20.29], [-10.47, 1.63, 21.71], [-7.54, 4.3, 21.69], [-7.59, 10.26, 21.89], [-10.45, 7.51, 21.93], [-0.4, 0.51, 23.0], [-11.6, 5.41, 22.94], [-8.93, 2.87, 23.53], [-10.44, 4.46, 24.95], [-7.49, 1.39, 25.01], [-10.58, 1.74, 39.53], [-0.97, 0.56, 38.63], [-9.99, 3.51, 36.41], [-0.38, 2.32, 35.27], [-10.59, 1.73, 33.06], [-0.98, 0.55, 31.95], [-9.98, 3.52, 29.78], [-0.36, 2.33, 28.53], [-2.18, 2.93, 39.53], [-4.58, 1.74, 38.63], [-1.58, 4.69, 36.41], [-3.98, 3.51, 35.27], [-2.18, 2.91, 33.06], [-4.58, 1.73, 31.94], [-1.58, 4.69, 29.77], [-3.97, 3.49, 28.52], [-5.78, 4.11, 39.53], [-8.18, 2.93, 38.63], [-5.18, 5.87, 36.41], [-7.58, 4.69, 35.27], [-5.78, 4.1, 33.05], [-8.18, 2.91, 31.94], [-5.18, 5.87, 29.76], [-7.58, 4.68, 28.47], [-11.79, 10.03, 39.53], [-2.18, 8.84, 38.63], [-11.19, 11.79, 36.41], [-1.58, 10.61, 35.27], [-11.79, 10.01, 33.05], [-2.18, 8.83, 31.93], [-11.2, 11.78, 29.77], [-1.58, 10.61, 28.48], [-3.38, 11.21, 39.53], [-5.78, 10.03, 38.63], [-2.78, 1.14, 36.41], [-5.18, 11.79, 35.27], [-3.38, 11.2, 33.05], [-5.78, 10.01, 31.93], [-2.78, 1.13, 29.77], [-5.19, 11.79, 28.47], [-6.98, 0.56, 39.53], [-9.38, 11.21, 38.63], [-6.38, 2.32, 36.41], [-8.79, 1.14, 35.27], [-6.98, 0.54, 33.05], [-9.38, 11.2, 31.94], [-6.39, 2.32, 29.76], [-8.81, 1.14, 28.54], [-9.38, 5.29, 39.53], [-11.78, 4.11, 38.63], [-8.78, 7.06, 36.41], [-11.19, 5.87, 35.27], [-9.38, 5.28, 33.05], [-11.79, 4.1, 31.95], [-8.78, 7.05, 29.75], [-11.2, 5.88, 28.51], [-0.97, 6.48, 39.53], [-3.38, 5.29, 38.63], [-0.38, 8.24, 36.41], [-2.78, 7.06, 35.27], [-0.98, 6.47, 33.05], [-3.38, 5.28, 31.94], [-0.38, 8.25, 29.76], [-2.78, 7.05, 28.48], [-4.58, 7.66, 39.53], [-6.98, 6.48, 38.63], [-3.98, 9.42, 36.41], [-6.38, 8.24, 35.27], [-4.58, 7.65, 33.05], [-6.98, 6.46, 31.93], [-3.98, 9.42, 29.75], [-6.38, 8.24, 28.47], [-8.18, 8.84, 39.53], [-10.58, 7.66, 38.63], [-7.58, 10.61, 36.41], [-9.99, 9.42, 35.27], [-8.18, 8.83, 33.05], [-10.59, 7.65, 31.93], [-7.58, 10.61, 29.76], [-9.98, 9.42, 28.48]], "largest_force_eV_per_A": 0.011}, "notes_on_the_results": {"warnings": ["ZnAl₂Te₄'s bare levels, and so the dipole, are those of its partly filled plane, and may be far from a real surface's. So may the line-up, where the crystals hardly bond."]}, "run_times": ["structure search with the learned potential PET-MAD and D3 (164 atoms): 410 s on 16 vCPUs (AMD EPYC).", "r²SCAN+rVV10 potentials and edges of a bulk crystal in our DFT code (7 atoms): 11 s on 16 vCPUs (Intel Xeon).", "HSE06 band edges of a bulk crystal in our DFT code (7 atoms): 9 s on 16 vCPUs (AMD EPYC).", "r²SCAN+rVV10 relaxation of a slab in our DFT code (164 atoms): 5,643 s on 16 vCPUs (Intel Xeon).", "r²SCAN+rVV10 single point of a slab in our DFT code (164 atoms): 7,155 s on 60 vCPUs (Intel Xeon).", "r²SCAN+rVV10 relaxation of a slab in our DFT code, 2 runs (80 to 84 atoms): 82 to 194 s each on 16 vCPUs (Intel Xeon).", "r²SCAN+rVV10 single point of a slab in our DFT code, 2 runs (80 to 84 atoms): 85 to 209 s each on 16 vCPUs (Intel Xeon)."]}